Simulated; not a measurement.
{"series": "Single impacts of Ar at 50 eV on Si(100)-(2×1), with one H on each dimer atom, along the normal", "what_changes": "the aim", "about": "These values are gathered from the members' own records, and the series may have further members that aren't given here. A pair of members is compared in the methods that have both. The methods disagree on it if two put it in opposite orders, each by more than any stated margin, and it's otherwise too close to tell if one is within that margin. Signs are counted likewise. A percentage is null where the mean size is within the margin. Agreement between methods doesn't show that they're right.", "quantities": [{"quantity": "the share of its energy that the projectile takes away, in %", "methods_and_checks": ["Each value is from one trajectory of a neutral atom into a slab at rest, by Born–Oppenheimer dynamics in VASP in the functional that is named. It hasn't been checked against measurements. The periodic cells are small, which can change what leaves and the damage. Such cells were tested against much larger ones with Ar, on a learned potential. Where either cell lost an atom off its top, both lost as many in about 70%. The counts of broken bonds differed by 28% of their mean. Bonds are judged by distance."], "members": [{"member": "a point 0.1 Å from the highest Si atom", "note": "In r²SCAN: The Ar is reflected, and keeps 1.03 eV (2.1% of its energy). Nothing else leaves within 421 fs. Once relaxed, atoms of the slab that have moved by over 1 Å: 1 Si and 1 H (the deepest began level with the host's top). The furthest move is 9.30 Å. Bonds between its remaining atoms that are broken: 2 Si–Si and 1 Si–H. New ones: 6 Si–Si (2.39 to 2.69 Å). Still in the cell, but no longer within a bond's length of the slab: H. Its own record lists a doubt.", "r²SCAN": 2.1}, {"member": "a point 0.1 Å from the middle of the widest gap between the top atoms", "note": "In r²SCAN: The Ar hasn't left by the end, when it's 3.2 Å beneath the host's top, with 0.0 eV of kinetic energy. Knocked out through the back: Si. The impact reaches the slab's back, so the slab wasn't relaxed. Its own record lists a doubt.", "r²SCAN": 0.0}, {"member": "point 1 of an evenly scattered sequence", "note": "In r²SCAN: The Ar hasn't left by the end, when it's 3.2 Å beneath the host's top, with 0.0 eV of kinetic energy. Knocked out through the back: Si. The impact reaches the slab's back, so the slab wasn't relaxed. Its own record lists a doubt.", "r²SCAN": 0.0}, {"member": "point 2 of an evenly scattered sequence", "note": "In r²SCAN: The Ar is reflected, and keeps 1.68 eV (3.4% of its energy). Knocked off the top: H. Once relaxed, atoms of the slab that have moved by over 1 Å: 3 Si and 1 H (the deepest began 5.3 Å beneath the host's top), of which 1 took a like atom's place. The furthest move is 3.69 Å. Bonds between its remaining atoms that are broken: 6 Si–Si. New ones: 7 Si–Si (2.30 to 2.59 Å). Its own record lists a doubt.", "r²SCAN": 3.4}]}, {"quantity": "the projectile's greatest depth beneath the host's highest atom, in Å", "methods_and_checks": ["Each value is from one trajectory of a neutral atom into a slab at rest, by Born–Oppenheimer dynamics in VASP in the functional that is named. It hasn't been checked against measurements."], "members": [{"member": "a point 0.1 Å from the highest Si atom", "note": "Its own record lists a doubt.", "r²SCAN": 0.13}, {"member": "a point 0.1 Å from the middle of the widest gap between the top atoms", "note": "Its own record lists a doubt.", "r²SCAN": 3.72}, {"member": "point 1 of an evenly scattered sequence", "note": "Its own record lists a doubt.", "r²SCAN": 3.74}, {"member": "point 2 of an evenly scattered sequence", "note": "Its own record lists a doubt.", "r²SCAN": 0.35}]}, {"quantity": "the greatest kinetic energy of any of the slab's atoms, in eV", "methods_and_checks": ["Each value is from one trajectory of a neutral atom into a slab at rest, by Born–Oppenheimer dynamics in VASP in the functional that is named. It hasn't been checked against measurements."], "members": [{"member": "a point 0.1 Å from the highest Si atom", "note": "Its own record lists a doubt.", "r²SCAN": 34.91}, {"member": "a point 0.1 Å from the middle of the widest gap between the top atoms", "note": "Its own record lists a doubt.", "r²SCAN": 36.43}, {"member": "point 1 of an evenly scattered sequence", "note": "Its own record lists a doubt.", "r²SCAN": 36.47}, {"member": "point 2 of an evenly scattered sequence", "note": "Its own record lists a doubt.", "r²SCAN": 31.84}]}, {"quantity": "the potential energy at the step with the greatest force on the projectile, in eV", "methods_and_checks": ["Single points in VASP on structures from one r²SCAN trajectory for each member, counted from the slab at rest and the projectile far away. All the methods share those structures, and what an impact leaves is partly chance, so their agreement doesn't make a jump between members a trend. No such energy has been checked against a measurement."], "members": [{"member": "a point 0.1 Å from the highest Si atom", "note": "Its own record lists a doubt.", "r²SCAN": 20.34, "r²SCAN+rVV10": 20.17, "PBEsol": 19.5, "RPBE": 20.8}, {"member": "a point 0.1 Å from the middle of the widest gap between the top atoms", "note": "Its own record lists a doubt.", "r²SCAN": 24.33, "r²SCAN+rVV10": 24.15, "PBEsol": 23.3, "RPBE": 24.89}, {"member": "point 1 of an evenly scattered sequence", "note": "Its own record lists a doubt.", "r²SCAN": 24.43, "r²SCAN+rVV10": 24.25, "PBEsol": 23.41, "RPBE": 24.98}, {"member": "point 2 of an evenly scattered sequence", "note": "Its own record lists a doubt.", "r²SCAN": 18.34, "r²SCAN+rVV10": 18.18, "PBEsol": 17.49, "RPBE": 18.79}], "agreement": {"margin": 0.2, "all methods": {"on_each_member's_sign": {"agree": 4, "disagree": 0}, "on_each_pair's_order": {"agree": 5, "disagree": 0, "too_close_to_tell": 1}}, "r²SCAN+rVV10 against r²SCAN": {"on_each_member's_sign": {"agree": 4, "disagree": 0}, "on_each_pair's_order": {"agree": 5, "disagree": 0, "too_close_to_tell": 1}, "mean_difference": -0.172, "mean_absolute_difference_as_percent_of_the_mean_size": 0.8, "mean_absolute_difference_in_changes_between_members_as_percent_of_their_mean_size": 0.3}, "PBEsol against r²SCAN": {"on_each_member's_sign": {"agree": 4, "disagree": 0}, "on_each_pair's_order": {"agree": 5, "disagree": 0, "too_close_to_tell": 1}, "mean_difference": -0.935, "mean_absolute_difference_as_percent_of_the_mean_size": 4.3, "mean_absolute_difference_in_changes_between_members_as_percent_of_their_mean_size": 3.3}, "RPBE against r²SCAN": {"on_each_member's_sign": {"agree": 4, "disagree": 0}, "on_each_pair's_order": {"agree": 5, "disagree": 0, "too_close_to_tell": 1}, "mean_difference": 0.505, "mean_absolute_difference_as_percent_of_the_mean_size": 2.3, "mean_absolute_difference_in_changes_between_members_as_percent_of_their_mean_size": 1.9}}}, {"quantity": "the lasting energy of the relaxed slab and of all that left it, in eV", "methods_and_checks": ["Single points in VASP on structures from one r²SCAN trajectory for each member, counted from the slab at rest and the projectile far away. All the methods share those structures, and what an impact leaves is partly chance, so their agreement doesn't make a jump between members a trend. No such energy has been checked against a measurement. The periodic cells are small, which can change what leaves and the damage. Such cells were tested against much larger ones with Ar, on a learned potential. Where either cell lost an atom off its top, both lost as many in about 70%. The counts of broken bonds differed by 28% of their mean. Bonds are judged by distance."], "members": [{"member": "a point 0.1 Å from the highest Si atom", "note": "One k-point couples the damage to its periodic images, so each method's value includes +0.50 eV, by which a shifted 2×2 mesh changes r²SCAN's on the same structures. Its own record lists a doubt.", "r²SCAN": 8.04, "r²SCAN+rVV10": 7.92, "PBEsol": 6.77, "RPBE": 7.51}, {"member": "a point 0.1 Å from the middle of the widest gap between the top atoms", "note": "The impact reaches the slab's back, so the slab wasn't relaxed. Its own record lists a doubt."}, {"member": "point 1 of an evenly scattered sequence", "note": "The impact reaches the slab's back, so the slab wasn't relaxed. Its own record lists a doubt."}, {"member": "point 2 of an evenly scattered sequence", "note": "One k-point couples the damage to its periodic images, so each method's value includes +0.60 eV, by which a shifted 2×2 mesh changes r²SCAN's on the same structures. Its own record lists a doubt.", "r²SCAN": 9.49, "r²SCAN+rVV10": 9.45, "PBEsol": 8.52, "RPBE": 8.69}], "agreement": {"margin": 0.3, "all methods": {"on_each_member's_sign": {"agree": 2, "disagree": 0}, "on_each_pair's_order": {"agree": 1, "disagree": 0}}, "r²SCAN+rVV10 against r²SCAN": {"on_each_member's_sign": {"agree": 2, "disagree": 0}, "on_each_pair's_order": {"agree": 1, "disagree": 0}, "mean_difference": -0.08, "mean_absolute_difference_as_percent_of_the_mean_size": 0.9, "mean_absolute_difference_in_changes_between_members_as_percent_of_their_mean_size": 5.5}, "PBEsol against r²SCAN": {"on_each_member's_sign": {"agree": 2, "disagree": 0}, "on_each_pair's_order": {"agree": 1, "disagree": 0}, "mean_difference": -1.12, "mean_absolute_difference_as_percent_of_the_mean_size": 12.8, "mean_absolute_difference_in_changes_between_members_as_percent_of_their_mean_size": 20.7}, "RPBE against r²SCAN": {"on_each_member's_sign": {"agree": 2, "disagree": 0}, "on_each_pair's_order": {"agree": 1, "disagree": 0}, "mean_difference": -0.665, "mean_absolute_difference_as_percent_of_the_mean_size": 7.6, "mean_absolute_difference_in_changes_between_members_as_percent_of_their_mean_size": 18.6}}}]}